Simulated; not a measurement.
{"property": "nucleation of a metal on a surface: a small cluster, flat against heaped", "metal": "Mn", "atoms": 2, "substrate": "Ru(0001)", "series": ["Mn clusters on Ru(0001), by the number of atoms", "Clusters of 2 atoms on Ru(0001), by the metal", "Clusters of 2 Mn atoms, by the substrate"], "slab": "The slab was cut from the bulk crystal, and its lowest 32 atoms are held. Its cell has 64 atoms.", "method": "Plane-wave PAW DFT, with a dipole correction, a 3×3 k-mesh and 0.15 eV of Gaussian smearing, from which the energies are extrapolated to none. r²SCAN+rVV10 (cutoff 510 eV) chose the structures. RPBE (420 eV) and PBEsol (420 eV) relaxed those again wherever they give a value, with no wider search. Each of these has its own lattice constant, with r²SCAN+rVV10's c/a. In the DFT code each final energy had a search for lower electronic states with collinear spins, which doesn't try every magnetic order. There is no spin–orbit, zero-point or thermal term, and no vibrations were calculated. The free atom is in each method's lowest state, which needn't be the real atom's.", "search": "The learned potentials PET-MAD-S v1.6.0 and PET-OMat-S v1.0.0 (with D3) relaxed 200 random, grown and altered starts, and any that split or came within 4.3 Å of its periodic image was dropped. r²SCAN+rVV10 at 450 eV on a 2×2 k-mesh shifted off Γ began to relax 7 of their low structures, and went on with 6, of which 4 had the full settings. A potential also chose some of the relaxations' steps, but every structure here ends on DFT's own forces (at most 0.06 eV/Å, or 0.08 in the other relaxed methods).", "definitions": "A cluster is heaped if an atom sits on top of others, or stands over 1.2 Å above one and clearly further from the slab, so an upright one counts. Any other is called flat, and can be tilted, puckered or even three-dimensional. Either may be a saddle. One under which a bond of the slab has parted counts apart, as reacted. Reactions, alloying and defects weren't searched for. But for their difference, the energies are of the lower of flat and heaped, and a positive binding is a gain.", "known_errors": "This method missed our own marks against measurements. In r²SCAN+rVV10, dimers' binding on metals had a median error of 47% (0.09 eV; always guessing the measured median gives 34%), too strong in 6 of 14, with the right sign in 10 of 11 changes over 0.1 eV. Lone atoms' binding, nearly all on metals, had a median error of 26% (0.53 eV; always guessing the measured median gives 15%), too strong in 21 of 26, with the right sign in 48 of 62 changes over 0.1 eV. Whether the flat cluster of six is the lower gave the observed wetting in 50 of 59 pairs, and wrongly said 'wets' in 9 and 'does not wet' in 0, while guessing that metals alone are wetted gets 50. No nitride, silica or passivated face was among these. A search of twice the effort from another seed, on 25 random pairs of this sort, ended over 0.1 eV lower for 8 of 129 structures and as much higher for 1 (by at most 1.2 eV, or 11% of that one's binding against free atoms). It found 6 forms that the first hadn't, and missed 3. With a denser mesh (and a metal one layer thicker) or a wider sheet, the binding per atom of 12 clusters of four against free atoms moved by at most 0.09 eV (2%). Heaped less flat moved by at most 0.11 eV (10% of its mean size), but for one case whose new search missed the lowest heap, by 2.0 eV.", "energies_eV": {"binding per atom, against lone adatoms": {"r²SCAN+rVV10": 0.0, "RPBE": 0.03, "PBEsol": 0.05}, "binding of the last atom, against a lone adatom": {"r²SCAN+rVV10": 0.0, "RPBE": 0.06, "PBEsol": 0.09}, "binding per atom, against free atoms": {"r²SCAN+rVV10": 3.65, "RPBE": 3.08, "PBEsol": 4.03}}, "agreement_on_the_sign": {"binding per atom, against lone adatoms": "too close to tell, as a value is within 0.04 eV of zero"}, "forms_not_found": {"heaped": "Of the heaped structures that r²SCAN+rVV10 followed, 1 fell apart and 1 became flat."}, "structures_in_r²SCAN+rVV10": {"surface_cell_ang": [[10.79, 0.0], [5.39, 9.34]], "flat": {"shape": "a line", "raised_atoms": 0, "distances_between_neighbours_ang": [2.94], "each_atom's_nearest_in_the_slab_ang": ["Ru 2.51, Ru 2.54, Ru 2.57", "Ru 2.51, Ru 2.53, Ru 2.57"], "heights_over_the_clean_slab's_highest_atom_but_H_ang": [1.99, 1.99], "largest_move_of_a_slab_atom_but_H_ang": 0.08, "bader_charge_e": 1.04, "atoms'_Hirshfeld_moments_muB": [4.3, -4.3], "moment_of_the_cell_muB": 0.0, "work_function_eV": 4.19, "binding_within_the_cluster_lifted_off_and_frozen_eV": 0.39, "binding_of_that_frozen_cluster_to_the_slab_eV": 6.9, "distance_to_its_periodic_image_ang": 7.8, "atoms_from_its_middle_ang": ["Mn -0.74 -1.27 0.00", "Mn 0.74 1.27 0.00"], "nearest_slab_atoms_ang": ["Ru 0.64 2.81 -1.98", "Ru -2.12 -1.97 -1.98", "Ru 2.06 0.37 -1.96", "Ru 0.71 -1.97 -1.96", "Ru -0.74 0.43 -1.93"]}}, "lone_adatom": {"binding_against_the_free_atom_eV": {"r²SCAN+rVV10": 3.65, "RPBE": 3.05, "PBEsol": 3.99}, "in_r²SCAN+rVV10": {"each_atom's_nearest_in_the_slab_ang": ["Ru 2.54, Ru 2.54, Ru 2.54"], "heights_over_the_clean_slab's_highest_atom_but_H_ang": [1.97], "largest_move_of_a_slab_atom_but_H_ang": 0.07, "bader_charge_e": 0.59, "atoms'_Hirshfeld_moments_muB": [4.4], "moment_of_the_cell_muB": 3.7, "work_function_eV": 4.53}}, "free_atom's_unpaired_electrons": {"r²SCAN+rVV10": 5.0, "RPBE": 5.0, "PBEsol": 5.0}, "clean_slab_in_r²SCAN+rVV10": {"work_function_eV": 5.15}, "run_times": ["search for a cluster's structures on the learned potential PET-MAD-S v1.6.0, 2 runs (65 to 66 atoms): 142 to 203 s each on 8 vCPUs (AMD EPYC, Intel Xeon).", "search for a cluster's structures on the learned potential PET-OMat-S v1.0.0, 2 runs (65 to 66 atoms): 66 to 157 s each on 8 vCPUs (AMD EPYC, Intel Xeon).", "r²SCAN+rVV10 points of a first look at a cluster (first steps chosen on PET-MAD-S v1.6.0, corrected to them), in the DFT code, 4 runs (65 to 66 atoms): 214 to 653 s each on 8 vCPUs (AMD EPYC, AMD EPYC 9755, Intel Xeon).", "r²SCAN+rVV10 points of a first look at a cluster (first steps chosen on PET-OMat-S v1.0.0, corrected to them), in the DFT code, 8 runs (65 to 66 atoms): 126 to 573 s each on 8 vCPUs (AMD EPYC, AMD EPYC 9755, Intel Xeon).", "r²SCAN+rVV10 points that relax a cluster (first steps chosen on PET-OMat-S v1.0.0, corrected to them), in the DFT code, 4 runs (65 to 66 atoms): 134 to 3,756 s each on 8 vCPUs (AMD EPYC, AMD EPYC 9755).", "r²SCAN+rVV10 points that relax a cluster (first steps chosen on PET-MAD-S v1.6.0, corrected to them), in the DFT code, 2 runs (65 to 66 atoms): 140 to 628 s each on 8 vCPUs (AMD EPYC, AMD EPYC 9755).", "r²SCAN+rVV10 points that relax a cluster, with the search for lower states (first steps chosen on PET-OMat-S v1.0.0, corrected to them), in the DFT code, 4 runs (65 to 66 atoms): 639 to 3,519 s each on 16 vCPUs (AMD EPYC, Intel Xeon, Intel Xeon 6975P-C, Intel Xeon Platinum 8488C).", "r²SCAN+rVV10 points that relax a cluster, with the search for lower states (first steps chosen on PET-MAD-S v1.6.0, corrected to them), in the DFT code (66 atoms): 1,223 s on 16 vCPUs (AMD EPYC).", "RPBE points that relax a cluster, with the search for lower states (first steps chosen on PET-MAD-S v1.6.0, corrected to them), in the DFT code (66 atoms): 729 s on 16 vCPUs (Intel Xeon).", "PBEsol points that relax a cluster, with the search for lower states (first steps chosen on PET-MAD-S v1.6.0, corrected to them), in the DFT code (66 atoms): 835 s on 16 vCPUs (Intel Xeon).", "r²SCAN+rVV10 single points of a cluster lifted off its slab, with the search for lower states, in the DFT code (2 atoms): 413 s on 8 vCPUs (AMD EPYC).", "r²SCAN+rVV10 relaxation of a bulk metal in the DFT code (2 atoms): 12 s on 8 vCPUs (AMD EPYC).", "r²SCAN+rVV10 relaxation of a clean slab (64 atoms): 989 s on 16 vCPUs (AMD EPYC).", "test of whether clusters break a slab's bonds, on the learned potential PET-MAD-S v1.6.0 (68 atoms): 165 s on 4 vCPUs (AMD EPYC).", "test of whether clusters break a slab's bonds, on the learned potential PET-OMat-S v1.0.0 (68 atoms): 68 s on 4 vCPUs (AMD EPYC).", "RPBE relaxation of a bulk metal in the DFT code (2 atoms): 8 s on 8 vCPUs (AMD EPYC).", "RPBE relaxation of a clean slab, 2 runs (64 atoms): 16 to 204 s each on 16 vCPUs (AMD EPYC).", "RPBE points that relax a cluster, with the search for lower states (first steps chosen on PET-OMat-S v1.0.0, corrected to them), in the DFT code (65 atoms): 195 s on 16 vCPUs (AMD EPYC).", "PBEsol relaxation of a bulk metal in the DFT code (2 atoms): 8 s on 8 vCPUs (AMD EPYC).", "PBEsol relaxation of a clean slab, 2 runs (64 atoms): 16 to 181 s each on 16 vCPUs (AMD EPYC).", "PBEsol points that relax a cluster, with the search for lower states (first steps chosen on PET-OMat-S v1.0.0, corrected to them), in the DFT code (65 atoms): 154 s on 16 vCPUs (AMD EPYC).", "r²SCAN+rVV10 single point of a clean slab, with the search for lower states, in the DFT code (64 atoms): 1,315 s on 16 vCPUs (AMD EPYC).", "r²SCAN+rVV10 states of a free atom in the DFT code (1 atoms): 39 s on 8 vCPUs (AMD EPYC).", "RPBE single point of a clean slab, with the search for lower states, in the DFT code (64 atoms): 220 s on 16 vCPUs (AMD EPYC).", "RPBE states of a free atom in the DFT code (1 atoms): 13 s on 8 vCPUs (AMD EPYC).", "PBEsol single point of a clean slab, with the search for lower states, in the DFT code (64 atoms): 203 s on 16 vCPUs (AMD EPYC).", "PBEsol states of a free atom in the DFT code (1 atoms): 10 s on 8 vCPUs (AMD EPYC)."]}